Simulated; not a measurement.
{"formula": "BaBi2Al4O12", "space_group": "I4/m", "property": "Bader charges", "method": {"name": "r²SCAN, with Bader's analysis of the density", "program": "our DFT code", "known_error": "In our tests on over 100 crystals, our DFT code's and VASP's mean charges of an element differed by 0.01 e in the median, and by about 0.3 e at most, in perchlorates, where our DFT code's match a calculation with all the electrons."}, "notes": ["A Bader charge is not an oxidation state: in a salt it's usually smaller, and in an alloy it also counts how the atoms share the space.", "Our own script averages the atoms' charges, and gives any maximum of the density on a bond between two like atoms of a non-metal or metalloid to those atoms.", "The values leave out spin–orbit coupling.", "The remaining notes are on the crystal's structure and ground state.", "The gap in r²SCAN is typically 20 to 30% too narrow, by our tests."], "values": {"mean_charges_e": {"Ba": 1.69, "Bi": 2.63, "Al": 2.59, "O": -1.44}, "mean_basin_volumes_Å3": {"Ba": 25.3, "Bi": 12.2, "Al": 3.2, "O": 13.5}}, "structure": {"cell": {"a": 10.027, "c": 9.006}, "sites": [["Ba", "4e", 0, 0, 0.2158], ["Bi", "8h", 0.1562, 0.3523, 0], ["Al", "16i", 0.1506, 0.6693, 0.166], ["O", "8h", 0.1435, 0.8008, 0], ["O", "8h", 0.152, 0.5573, 0], ["O", "16i", 0.0345, 0.3277, 0.1855], ["O", "16i", 0.1589, 0.7988, 0.3279]], "relaxed_in": "r²SCAN", "starting_structure": "a guess, made by putting other elements into another crystal's structure, and relaxing or resizing it with learned potentials"}, "ground_state": {"method": "r²SCAN", "program": "our DFT code", "energy_above_hull_meV_per_atom": 11, "magnetic_order": "none"}, "run_times": {"this_property": ["Our DFT code, r²SCAN single point with Bader charges (38 atoms, 96 k-points): 17 s on 16 vCPUs (AMD EPYC)."]}}